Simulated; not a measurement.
{"series": "Single impacts of Ar on a rearranged form of bare β-Si₃N₄(0001), along the normal, aimed at a point 0.1 Å from the middle of the widest gap between the top atoms", "what_changes": "the impact's energy", "about": "These values are gathered from the members' own records, and the series may have further members that aren't given here. A pair of members is compared in the methods that have both. The methods disagree on it if two put it in opposite orders, each by more than any stated margin, and it's otherwise too close to tell if one is within that margin. Signs are counted likewise. A percentage is null where the mean size is within the margin. Agreement between methods doesn't show that they're right.", "quantities": [{"quantity": "the share of its energy that the projectile takes away, in %", "methods_and_checks": ["Each value is from one trajectory of a neutral atom into a slab at rest, by Born–Oppenheimer dynamics in VASP in the functional that is named. It hasn't been checked against measurements. The periodic cells are small, which can change what leaves and the damage. Such cells were tested against much larger ones with Ar, on a learned potential. Where either cell lost an atom off its top, both lost as many in about 70%. The counts of broken bonds differed by 28% of their mean. Bonds are judged by distance."], "members": [{"member": "15 eV", "note": "In r²SCAN: The Ar is reflected, and keeps 4.22 eV (28.1% of its energy). Nothing else leaves within 206 fs. No bond is left broken or new.", "r²SCAN": 28.1}, {"member": "25 eV", "note": "In r²SCAN: The Ar is reflected, and keeps 3.67 eV (14.7% of its energy). Nothing else leaves within 272 fs. No bond is left broken or new.", "r²SCAN": 14.7}, {"member": "35 eV", "note": "In r²SCAN: The Ar is reflected, and keeps 4.32 eV (12.4% of its energy). Nothing else leaves within 305 fs. No bond is left broken or new.", "r²SCAN": 12.4}, {"member": "50 eV", "note": "In r²SCAN: The Ar is reflected, and keeps 4.34 eV (8.7% of its energy). Nothing else leaves within 299 fs. The impact reaches the slab's back, so the slab wasn't relaxed. Its own record lists a doubt.", "r²SCAN": 8.7}, {"member": "75 eV", "note": "In r²SCAN: The Ar is reflected, and keeps 4.66 eV (6.2% of its energy). Nothing else leaves within 364 fs. The impact reaches the slab's back, so the slab wasn't relaxed. Its own record lists a doubt.", "r²SCAN": 6.2}]}, {"quantity": "the projectile's greatest depth beneath the host's highest atom, in Å", "methods_and_checks": ["Each value is from one trajectory of a neutral atom into a slab at rest, by Born–Oppenheimer dynamics in VASP in the functional that is named. It hasn't been checked against measurements."], "members": [{"member": "15 eV", "r²SCAN": 0.63}, {"member": "25 eV", "r²SCAN": 1.0}, {"member": "35 eV", "r²SCAN": 1.52}, {"member": "50 eV", "note": "Its own record lists a doubt.", "r²SCAN": 3.38}, {"member": "75 eV", "note": "Its own record lists a doubt.", "r²SCAN": 4.73}]}, {"quantity": "the greatest kinetic energy of any of the slab's atoms, in eV", "methods_and_checks": ["Each value is from one trajectory of a neutral atom into a slab at rest, by Born–Oppenheimer dynamics in VASP in the functional that is named. It hasn't been checked against measurements."], "members": [{"member": "15 eV", "r²SCAN": 4.9}, {"member": "25 eV", "r²SCAN": 9.48}, {"member": "35 eV", "r²SCAN": 13.41}, {"member": "50 eV", "note": "Its own record lists a doubt.", "r²SCAN": 15.02}, {"member": "75 eV", "note": "Its own record lists a doubt.", "r²SCAN": 28.77}]}, {"quantity": "the potential energy at the step with the greatest force on the projectile, in eV", "methods_and_checks": ["Single points in VASP on structures from one r²SCAN trajectory for each member, counted from the slab at rest and the projectile far away. All the methods share those structures, and what an impact leaves is partly chance, so their agreement doesn't make a jump between members a trend. No such energy has been checked against a measurement."], "members": [{"member": "15 eV", "r²SCAN": 6.28, "r²SCAN+rVV10": 6.09, "PBEsol": 5.79, "RPBE": 6.7}, {"member": "25 eV", "r²SCAN": 10.21, "r²SCAN+rVV10": 10.0, "PBEsol": 9.47, "RPBE": 10.57}, {"member": "35 eV", "r²SCAN": 12.7, "r²SCAN+rVV10": 12.49, "PBEsol": 11.8, "RPBE": 12.97}, {"member": "50 eV", "note": "Its own record lists a doubt.", "r²SCAN": 12.54, "r²SCAN+rVV10": 12.34, "PBEsol": 11.64, "RPBE": 12.75}, {"member": "75 eV", "note": "Its own record lists a doubt.", "r²SCAN": 25.2, "r²SCAN+rVV10": 24.98, "PBEsol": 23.69, "RPBE": 25.41}], "agreement": {"margin": 0.2, "all methods": {"on_each_member's_sign": {"agree": 5, "disagree": 0}, "on_each_pair's_order": {"agree": 9, "disagree": 0, "too_close_to_tell": 1}}, "r²SCAN+rVV10 against r²SCAN": {"on_each_member's_sign": {"agree": 5, "disagree": 0}, "on_each_pair's_order": {"agree": 9, "disagree": 0, "too_close_to_tell": 1}, "mean_difference": -0.206, "mean_absolute_difference_as_percent_of_the_mean_size": 1.5, "mean_absolute_difference_in_changes_between_members_as_percent_of_their_mean_size": 0.2}, "PBEsol against r²SCAN": {"on_each_member's_sign": {"agree": 5, "disagree": 0}, "on_each_pair's_order": {"agree": 9, "disagree": 0, "too_close_to_tell": 1}, "mean_difference": -0.908, "mean_absolute_difference_as_percent_of_the_mean_size": 6.8, "mean_absolute_difference_in_changes_between_members_as_percent_of_their_mean_size": 5.5}, "RPBE against r²SCAN": {"on_each_member's_sign": {"agree": 5, "disagree": 0}, "on_each_pair's_order": {"agree": 9, "disagree": 0, "too_close_to_tell": 1}, "mean_difference": 0.294, "mean_absolute_difference_as_percent_of_the_mean_size": 2.2, "mean_absolute_difference_in_changes_between_members_as_percent_of_their_mean_size": 1.4}}}]}